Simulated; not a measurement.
{"material": "P4₂/mnm MgF₂(101) on I4₁/amd NbBO₄(110)", "family": "junctions of semiconductors and insulators", "design": {"substrate": "NbBO4", "film": "MgF2", "fit": 1}, "method": "One abrupt interface between two stoichiometric slabs in vacuum, at 0 K, with the film strained to the substrate. Indices are on the axes of each space group's standard setting. Each crystal was relaxed beforehand in r²SCAN+rVV10 in VASP. The learned potential PET-MAD ranked its faces and endings, and with D3 chose the arrangement, and but for magnetic metals and some other magnets set the film's thinning and inner displacements and each slab's far face, which DFT holds as they are. r²SCAN+rVV10 in our DFT code (PAW, 480 eV, dipole correction) relaxed up to 6 Å on each side of the interface, and the same atoms of each slab alone, for up to three pairs of endings. The values are those of the pair with the highest work of separation less the cost of its two cuts, which is the potential's less what the bare slabs gain in DFT. That pair's bare substrate is then looked up in a table, made once beforehand, of the slabs that this library's calculations relaxed for the same cut of that face. The lowest in the same cell and on the same k-mesh is taken, unless one on another mesh, or in a smaller cell that tiles this one, is clearly lower. Any with more paired anions is passed over. The table's slab is run as it stands, in this cell and on this k-mesh, and here it's 0.06 J/m² lower than the search's own. So the work of separation, the substrate's bare levels and the dipole are that slab's. The bare film is the search's own, and may not be its lowest. The field that carries the joined cell's band edges to the interface is still fitted with the search's own slab. Band edges are those of the unstrained bulk crystals in HSE06, plus any spin–orbit shift, lined up by the atoms' potentials in each slab's middle, and followed to the interface along any field there. The spin–orbit shifts of NbBO₄ are from r²SCAN in VASP.", "check_against_measurements": {"summary": "The valence offsets were compared with published measurements on 103 pairs, whatever face was measured, and the conduction offsets on 40, many of them derived from measured gaps. They were 0.91 and 0.93 eV off (root mean square). Half of the valence offsets were within 0.38 eV, but 19 missed by over 1 eV, and the worst by 3.9 eV. Sorted afterwards, those with a face that is said to be made neutral by a partly filled plane, or with a warning of a field, did no better than predicting no change, and those with a gap of over 6 eV were about 1.2 eV off. The work and the dipole are unchecked. About a fifth of the library was added after this comparison: most of its magnets, ordered alloys and semimetals, every crystal of over 24 atoms, and those with Pr, Nd or a noble gas.", "properties": {"valence offset": {"bar": "missed, with a mean error in a change of 0.92 eV, against a bar of 0.35 and 1.76 for predicting no change", "least_change_taken_as_resolved": "0.95 eV"}, "conduction offset": {"bar": "missed, with a mean error in a change of 0.70 eV, against a bar of 0.35 and 1.42 for predicting no change", "least_change_taken_as_resolved": "0.95 eV"}}}, "warnings": ["Nothing tests how far the two crystals would react in time, or whether this interface could be grown. Other faces, endings or oxygen contents can give very different values."], "caution": "Some of these results are doubtful; see the notes after them.", "substrate": {"formula": "NbBO4", "space_group": "I4_1/amd", "lattice_lengths_A": [6.216, 6.216, 5.482], "face": "(110)", "cells_in_the_ending": 1, "outer_planes_before_relaxing": "O₂, NbB at 0.8 Å, O₂ at 1.6 Å, O₂ at 2.2 Å", "on_the_relaxed_bare_face": "each element's outermost atom lies at a depth of 0.0 Å for O, 0.9 Å for B and 1.4 Å for Nb", "hse06_gap_eV": 4.3, "r2scan_rvv10_gap_without_spin_orbit_coupling_eV": 3.18, "spin_orbit_coupling_included": true, "bare_ionisation_energy_eV": 9.61, "bare_electron_affinity_eV": 5.31}, "film": {"formula": "MgF2", "space_group": "P4_2/mnm", "lattice_lengths_A": [4.586, 4.586, 3.027], "face": "(101)", "cells_in_the_ending": 1, "outer_planes_before_relaxing": "F₂, Mg₂ at 0.8 Å, F₂ at 1.5 Å, F₂ at 2.5 Å", "on_the_relaxed_bare_face": "each element's outermost atom lies at a depth of 0.0 Å for F and 0.8 Å for Mg", "note": "The lattice lengths are the unstrained crystal's, and the bare levels the strained film's.", "hse06_gap_eV": 9.63, "r2scan_rvv10_gap_without_spin_orbit_coupling_eV": 8.14, "spin_orbit_coupling_included": false, "bare_ionisation_energy_eV": 10.81, "bare_electron_affinity_eV": 1.18}, "fit": "2 cells of MgF₂(101) on 2 of NbBO₄(110), with [10-1] along [001], in 48.2 Å² and 192 atoms; the film is strained by −0.2% and −4.2% in the plane and +1.9% along its normal", "values": {"valence_offset_eV": -3.08, "conduction_offset_eV": 2.25, "work_of_separation_J_per_m2": 1.41, "shortest_distance_across_A": 1.95, "interface_dipole_eV": -1.87, "alignment": "straddling (type I), with the lower conduction edge in NbBO₄ and the higher valence edge in NbBO₄"}, "standard_errors": {}, "definitions": {"valence_offset_eV": "The film's valence edge less the substrate's.", "conduction_offset_eV": "The film's conduction edge less the substrate's.", "work_of_separation_J_per_m2": "The energy to part the interface into two relaxed slabs, with the film still strained.", "shortest_distance_across_A": "The shortest distance between an atom of the substrate and one of the film.", "interface_dipole_eV": "How far joining raises the film's levels against the substrate's, from where a common vacuum level puts them."}, "search": ["the learned potential PET-MAD, with D3's dispersion, relaxed 32 placings, and has a work of separation of 1.44 J/m² for this one, against its own bare slabs", "NbBO₄ ends, before relaxing and in one cell of its face, in O₂, NbB at 0.8 Å, O₂ at 1.6 Å, O₂ at 2.2 Å", "MgF₂ ends, before relaxing and in one cell of its face, in F₂, Mg₂ at 0.8 Å, F₂ at 1.5 Å, F₂ at 2.5 Å"], "other_endings": [], "bonding": "shortest distance across 1.95 Å (Mg–O, the film's atom first); contacts within 1.17 times their covalent radii and 0.7 Å of both atoms' shortest: Mg–O 8.3 per nm² at 1.95–2.10 Å, F–Nb 8.3 per nm² at 2.00–2.19 Å", "structure": {"cell_A": [[2.901, 4.652, 0.0], [-7.459, 4.652, 0.0], [0.0, 0.0, 51.2]], "symbols": "O O Nb B O O O O Nb B O O O O Nb B O O O O Nb B O O O O Nb B O O O O Nb B O O O O Nb B O O O O Nb B O O O O Nb B O O O O Nb B O O O O Nb B O O O O Nb B O O O O Nb B O O O O Nb B O O O O Nb B O O O O Nb B O O F F Mg Mg F F F F Mg Mg F F F F Mg Mg F F F F Mg Mg F F F F Mg Mg F F F F Mg Mg F F F F Mg Mg F F F F Mg Mg F F F F Mg Mg F F F F Mg Mg F F F F Mg Mg F F F F Mg Mg F F F F Mg Mg F F F F Mg Mg F F F F Mg Mg F F F F Mg Mg F F", "substrate_atoms": 96, "positions_from_the_learned_potential_A": [[-3.56, 5.7, 6.74], [-0.98, 3.6, 6.73], [0.31, 4.65, 7.71], [-3.42, 6.98, 7.48], [-4.66, 6.71, 8.35], [0.09, 2.6, 8.36], [-6.27, 5.02, 9.06], [1.71, 4.28, 9.07], [1.45, 2.33, 9.82], [-0.0, 0.0, 9.86], [-0.15, 1.22, 10.63], [-4.4, 8.08, 10.62], [0.47, 3.43, 11.24], [-5.03, 5.88, 11.24], [-3.42, 6.98, 12.03], [0.31, 4.65, 12.03], [-0.86, 4.25, 12.81], [-3.7, 5.05, 12.81], [-4.84, 7.38, 13.44], [0.28, 1.93, 13.44], [-4.56, 9.3, 14.22], [1.45, 2.33, 14.22], [1.29, 3.55, 15.01], [-5.85, 5.75, 15.01], [-3.26, 5.75, 15.64], [-1.3, 3.55, 15.64], [0.31, 4.65, 16.42], [-3.42, 6.98, 16.42], [-4.59, 6.58, 17.21], [0.03, 2.72, 17.21], [-6.29, 5.05, 17.83], [1.73, 4.25, 17.83], [-6.01, 6.98, 18.62], [-4.56, 9.3, 18.62], [-0.15, 1.22, 19.42], [-4.39, 8.07, 19.38], [0.49, 3.41, 20.07], [-5.01, 5.86, 20.0], [-3.43, 6.98, 20.81], [0.32, 4.65, 20.83], [-0.89, 4.28, 21.57], [-3.72, 5.06, 21.62], [-4.87, 7.41, 22.15], [0.22, 1.98, 22.33], [-7.4, 4.66, 22.97], [-5.95, 6.98, 23.09], [1.48, 3.48, 23.94], [-5.78, 5.72, 23.74], [-1.28, 1.04, 6.74], [-3.26, 8.26, 6.73], [-4.87, 4.65, 7.71], [-1.14, 2.32, 7.48], [-2.38, 2.06, 8.35], [-2.19, 7.25, 8.36], [-1.09, 5.02, 9.06], [-3.47, 4.28, 9.07], [-3.73, 2.33, 9.82], [-2.28, 4.65, 9.86], [-2.43, 5.87, 10.63], [-2.12, 3.43, 10.62], [-4.71, 3.43, 11.24], [0.15, 5.88, 11.24], [-1.14, 2.33, 12.03], [-4.87, 4.65, 12.03], [-6.04, 4.25, 12.81], [1.48, 5.05, 12.81], [-2.56, 2.72, 13.44], [-2.0, 6.58, 13.44], [-2.28, 4.65, 14.22], [-0.83, 6.98, 14.22], [-3.89, 3.55, 15.01], [-0.67, 5.75, 15.01], [-0.98, 1.1, 15.64], [-3.58, 8.21, 15.64], [-4.87, 4.65, 16.42], [-1.14, 2.33, 16.42], [-2.31, 1.93, 17.21], [-2.25, 7.38, 17.21], [-1.11, 5.05, 17.83], [-3.45, 4.25, 17.83], [-0.83, 6.98, 18.62], [-2.28, 4.65, 18.62], [-2.43, 5.87, 19.41], [-2.11, 3.42, 19.39], [-4.69, 3.42, 20.04], [0.17, 5.86, 20.02], [-1.15, 2.33, 20.84], [-4.86, 4.66, 20.8], [-6.06, 4.29, 21.55], [1.46, 5.07, 21.66], [-2.62, 2.76, 22.14], [-2.09, 6.63, 22.28], [-2.27, 4.66, 22.97], [-3.75, 2.37, 23.05], [-3.81, 3.56, 23.87], [-0.68, 5.79, 23.77], [-2.34, 2.67, 44.47], [-0.49, 4.75, 44.47], [-0.67, 3.06, 43.64], [-0.87, 6.41, 43.63], [-2.57, 5.59, 42.91], [-4.4, 3.5, 42.91], [-0.28, 5.91, 41.84], [-1.39, 3.37, 41.84], [-1.43, 1.56, 41.08], [-1.88, 5.07, 41.08], [-3.45, 4.23, 40.26], [-2.33, 6.76, 40.26], [-1.13, 4.52, 39.3], [-2.26, 2.0, 39.3], [0.59, 4.85, 38.49], [-2.72, 3.69, 38.49], [-4.32, 2.85, 37.68], [-3.18, 5.38, 37.68], [-2.01, 3.11, 36.73], [-0.24, 5.24, 36.73], [-0.29, 3.44, 35.92], [-3.6, 2.28, 35.92], [-2.3, 6.09, 35.1], [-4.07, 3.97, 35.11], [0.01, 6.35, 34.15], [-1.12, 3.82, 34.15], [-1.17, 2.03, 33.34], [-1.58, 5.52, 33.34], [-3.18, 4.68, 32.53], [-2.04, 7.21, 32.53], [-0.87, 4.94, 31.58], [-2.0, 2.41, 31.58], [0.85, 5.27, 30.77], [-2.46, 4.1, 30.77], [-4.07, 3.33, 29.93], [-2.87, 5.8, 29.9], [-1.72, 3.52, 29.0], [-0.0, 5.71, 29.01], [0.02, 3.91, 28.24], [-3.36, 2.78, 28.18], [-2.04, 6.64, 27.28], [-3.7, 4.43, 27.2], [-2.58, 2.14, 26.45], [-0.78, 4.3, 26.51], [-0.87, 2.52, 25.73], [-1.22, 5.94, 25.65], [-2.94, 5.6, 24.77], [-3.51, 8.13, 24.31], [-6.07, 5.0, 44.47], [-4.22, 7.07, 44.47], [-4.4, 5.39, 43.64], [-4.6, 8.74, 43.63], [1.16, 3.27, 42.91], [-0.67, 1.17, 42.91], [-4.01, 8.23, 41.84], [-5.12, 5.7, 41.84], [-5.16, 3.89, 41.08], [-5.61, 7.4, 41.08], [0.28, 1.9, 40.26], [1.4, 4.44, 40.26], [-4.86, 6.85, 39.3], [-5.99, 4.32, 39.3], [-3.14, 7.18, 38.49], [-6.45, 6.01, 38.49], [-0.59, 0.53, 37.68], [0.54, 3.05, 37.68], [-5.74, 5.44, 36.73], [-3.97, 7.56, 36.73], [-4.02, 5.76, 35.92], [-7.33, 4.6, 35.92], [1.43, 3.77, 35.1], [-0.34, 1.64, 35.11], [-3.72, 8.68, 34.15], [-4.85, 6.15, 34.15], [-4.9, 4.35, 33.34], [-5.31, 7.84, 33.34], [0.55, 2.36, 32.53], [1.69, 4.88, 32.53], [-4.6, 7.27, 31.58], [-5.73, 4.74, 31.58], [-2.88, 7.59, 30.77], [-6.19, 6.43, 30.77], [-0.33, 0.98, 29.94], [0.85, 3.49, 29.96], [-5.42, 5.82, 29.04], [-3.75, 7.96, 29.01], [-3.75, 6.17, 28.11], [-7.01, 5.04, 28.22], [1.72, 4.31, 27.35], [0.07, 2.12, 27.38], [-6.23, 4.42, 26.55], [-4.74, 6.58, 26.41], [-4.77, 4.84, 25.24], [-4.94, 8.31, 25.68], [-1.26, 3.43, 24.17], [-0.59, 0.87, 24.85]], "relaxed_positions_A": [[-3.56, 5.7, 6.74], [-0.98, 3.6, 6.73], [0.31, 4.65, 7.71], [-3.42, 6.98, 7.48], [-4.66, 6.71, 8.35], [0.09, 2.6, 8.36], [-6.27, 5.02, 9.06], [1.71, 4.28, 9.07], [1.45, 2.33, 9.82], [-0.0, 0.0, 9.86], [-0.15, 1.22, 10.63], [-4.4, 8.08, 10.62], [0.47, 3.43, 11.24], [-5.03, 5.88, 11.24], [-3.42, 6.98, 12.03], [0.31, 4.65, 12.03], [-0.86, 4.25, 12.81], [-3.7, 5.05, 12.81], [-4.84, 7.38, 13.44], [0.28, 1.93, 13.44], [-4.56, 9.3, 14.22], [1.45, 2.33, 14.22], [1.29, 3.55, 15.01], [-5.85, 5.75, 15.01], [-3.26, 5.75, 15.64], [-1.3, 3.55, 15.64], [0.31, 4.65, 16.42], [-3.42, 6.98, 16.42], [-4.59, 6.58, 17.21], [0.03, 2.72, 17.21], [-6.29, 5.05, 17.83], [1.73, 4.25, 17.83], [-6.01, 6.98, 18.62], [-4.56, 9.3, 18.62], [-0.15, 1.22, 19.42], [-4.39, 8.07, 19.39], [0.49, 3.41, 20.07], [-5.01, 5.87, 20.0], [-3.43, 6.98, 20.81], [0.32, 4.66, 20.83], [-0.89, 4.28, 21.58], [-3.72, 5.07, 21.62], [-4.87, 7.41, 22.15], [0.21, 1.98, 22.34], [-7.4, 4.66, 22.97], [-5.96, 6.98, 23.09], [1.49, 3.48, 23.95], [-5.79, 5.72, 23.75], [-1.28, 1.04, 6.74], [-3.26, 8.26, 6.73], [-4.87, 4.65, 7.71], [-1.14, 2.32, 7.48], [-2.38, 2.06, 8.35], [-2.19, 7.25, 8.36], [-1.09, 5.02, 9.06], [-3.47, 4.28, 9.07], [-3.73, 2.33, 9.82], [-2.28, 4.65, 9.86], [-2.43, 5.87, 10.63], [-2.12, 3.43, 10.62], [-4.71, 3.43, 11.24], [0.15, 5.88, 11.24], [-1.14, 2.33, 12.03], [-4.87, 4.65, 12.03], [-6.04, 4.25, 12.81], [1.48, 5.05, 12.81], [-2.56, 2.72, 13.44], [-2.0, 6.58, 13.44], [-2.28, 4.65, 14.22], [-0.83, 6.98, 14.22], [-3.89, 3.55, 15.01], [-0.67, 5.75, 15.01], [-0.98, 1.1, 15.64], [-3.58, 8.21, 15.64], [-4.87, 4.65, 16.42], [-1.14, 2.33, 16.42], [-2.31, 1.93, 17.21], [-2.25, 7.38, 17.21], [-1.11, 5.05, 17.83], [-3.45, 4.25, 17.83], [-0.83, 6.98, 18.62], [-2.28, 4.65, 18.62], [-2.43, 5.87, 19.41], [-2.11, 3.42, 19.39], [-4.69, 3.42, 20.05], [0.18, 5.86, 20.02], [-1.15, 2.33, 20.84], [-4.86, 4.66, 20.8], [-6.07, 4.28, 21.56], [1.46, 5.07, 21.66], [-2.62, 2.76, 22.15], [-2.09, 6.63, 22.29], [-2.27, 4.66, 22.97], [-3.75, 2.37, 23.05], [-3.8, 3.57, 23.87], [-0.69, 5.79, 23.78], [-2.33, 2.67, 44.49], [-0.48, 4.74, 44.5], [-0.67, 3.05, 43.66], [-0.86, 6.41, 43.66], [-2.56, 5.58, 42.94], [-4.39, 3.49, 42.94], [-0.27, 5.9, 41.86], [-1.38, 3.36, 41.86], [-1.42, 1.56, 41.1], [-1.87, 5.07, 41.1], [-3.44, 4.22, 40.29], [-2.32, 6.76, 40.29], [-1.12, 4.51, 39.33], [-2.25, 1.99, 39.33], [0.6, 4.84, 38.52], [-2.72, 3.68, 38.52], [-4.31, 2.85, 37.7], [-3.18, 5.37, 37.71], [-2.0, 3.1, 36.75], [-0.23, 5.23, 36.75], [-0.28, 3.43, 35.94], [-3.6, 2.27, 35.94], [-2.29, 6.09, 35.13], [-4.06, 3.96, 35.13], [0.02, 6.34, 34.18], [-1.11, 3.82, 34.18], [-1.16, 2.02, 33.37], [-1.57, 5.51, 33.37], [-3.17, 4.67, 32.56], [-2.04, 7.2, 32.56], [-0.86, 4.93, 31.61], [-1.99, 2.41, 31.61], [0.86, 5.26, 30.8], [-2.45, 4.1, 30.79], [-4.06, 3.32, 29.96], [-2.87, 5.8, 29.93], [-1.71, 3.51, 29.03], [0.01, 5.7, 29.04], [0.03, 3.9, 28.26], [-3.35, 2.77, 28.2], [-2.03, 6.63, 27.3], [-3.68, 4.42, 27.24], [-2.56, 2.13, 26.48], [-0.78, 4.3, 26.53], [-0.86, 2.52, 25.74], [-1.21, 5.95, 25.65], [-2.94, 5.59, 24.79], [-3.5, 8.13, 24.32], [-6.06, 4.99, 44.49], [-4.21, 7.07, 44.5], [-4.4, 5.38, 43.66], [-4.59, 8.73, 43.66], [1.17, 3.26, 42.94], [-0.66, 1.17, 42.94], [-4.0, 8.23, 41.86], [-5.11, 5.69, 41.86], [-5.15, 3.88, 41.1], [-5.6, 7.39, 41.1], [0.29, 1.9, 40.29], [1.41, 4.43, 40.29], [-4.85, 6.84, 39.33], [-5.98, 4.31, 39.33], [-3.13, 7.17, 38.52], [-6.45, 6.01, 38.52], [-0.58, 0.52, 37.7], [0.55, 3.05, 37.71], [-5.73, 5.43, 36.75], [-3.96, 7.55, 36.75], [-4.01, 5.76, 35.94], [-7.33, 4.59, 35.94], [1.44, 3.76, 35.13], [-0.33, 1.63, 35.13], [-3.71, 8.67, 34.18], [-4.84, 6.14, 34.18], [-4.89, 4.35, 33.37], [-5.3, 7.83, 33.37], [0.56, 2.35, 32.56], [1.69, 4.87, 32.56], [-4.59, 7.26, 31.61], [-5.72, 4.73, 31.61], [-2.87, 7.59, 30.8], [-6.18, 6.42, 30.79], [-0.32, 0.97, 29.96], [0.85, 3.48, 29.98], [-5.42, 5.83, 29.06], [-3.73, 7.96, 29.03], [-3.75, 6.17, 28.12], [-6.99, 5.03, 28.23], [1.73, 4.29, 27.38], [0.07, 2.12, 27.4], [-6.22, 4.41, 26.56], [-4.73, 6.57, 26.42], [-4.77, 4.83, 25.23], [-4.93, 8.3, 25.69], [-1.26, 3.44, 24.19], [-0.59, 0.86, 24.87]], "largest_force_eV_per_A": 0.05}, "notes_on_the_results": {"warnings": ["The joined cell has rearranged, moving an atom of F in MgF₂ by 2.3 Å, and another search could end elsewhere.", "The crystals have begun to react or mix, and the values include that. These atoms have lost at least half of their shortest bonds to their own crystal, and are bonded to the other: 1 F of MgF₂ (from Mg to Nb).", "Alone, the slab of NbBO₄ has rearranged, moving an atom of O by 1.2 Å. Its bare levels are that slab's, and the work is measured against it.", "The method joins the film to the table's slab again only where under 0.5 J/m² of work is left, so this joined cell is the search's own, and may not be the lowest. A lower one would have a higher work, and could have another line-up and dipole.", "The comparison with measurements had each search's own bare slabs and joined cell, so it doesn't test a work that is found this way."]}, "run_times": ["structure search with the learned potential PET-MAD and D3 (192 atoms): 520 s on 16 vCPUs (Intel Xeon).", "r²SCAN+rVV10 potentials and edges of a bulk crystal in our DFT code, 2 runs (6 to 12 atoms): 3 to 6 s each on 16 vCPUs (AMD EPYC).", "HSE06 band edges of a bulk crystal in our DFT code, 2 runs (6 to 12 atoms): 5 to 11 s each on 16 vCPUs (AMD EPYC, Intel Xeon).", "r²SCAN+rVV10 relaxation of a slab in our DFT code, 3 runs (96 to 192 atoms): 58 to 502 s each on 16 vCPUs (AMD EPYC).", "r²SCAN+rVV10 single point of a slab in our DFT code, 3 runs (96 to 192 atoms): 63 to 296 s each on 16 vCPUs (AMD EPYC).", "r²SCAN+rVV10 single point of the table's slab in our DFT code (96 atoms): 57 s on 16 vCPUs (AMD EPYC).", "HSE06 band edges of NbBO₄, at listed points and over the zone, in our DFT code (12 atoms): 21 s on 16 vCPUs (AMD EPYC).", "HSE06 band edges of MgF₂, at listed points and over the zone, in our DFT code (6 atoms): 9 s on 16 vCPUs (AMD EPYC)."]}